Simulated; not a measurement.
{"series": "Selective deposition: Mo(CO)₆ [hexacarbonylmolybdenum] on a layer of BuNH₂ [butylamine] on each surface", "what_changes": "the surface", "about": "These values are gathered from the members' own records, and the series may have further members that aren't given here. A pair of members is compared in the methods that have both. The methods disagree on it if two put it in opposite orders, each by more than any stated margin, and it's otherwise too close to tell if one is within that margin. Signs are counted likewise. A percentage is null where the mean size is within the margin. Agreement between methods doesn't show that they're right.", "quantities": [{"quantity": "the whole precursor's adsorption energy on the full layer, in eV", "methods_and_checks": ["Plane-wave PAW DFT on slabs in the DFT code. Learned potentials proposed the structures, r²SCAN+rVV10 converged them, and any other method is a single point on those. Energies have no zero-point terms. Each member has the fastest of its searched reactions, by transition-state theory at 250 °C and 10 Pa, so the sort can change along the series. A product can fall back until its by-product leaves, or until a further step uses it up, which is assumed to take a second. An H atom that splits off an arriving molecule on a metal is assumed not to return. The layer is one packing in a small periodic cell, on an ideal slab, and a missing molecule repeats in every cell. A real layer has a range of gaps, and boundaries and dirt, and can spread aside to make room. A co-reactant can also change it, as by hydrolysing a silane's remaining ligands. So these numbers don't say whether a real film grows. No barrier in a layer has been checked against a measurement. Forty cases on layers were searched again, from another seed and with twice the effort. In r²SCAN+rVV10, 76 bound states moved by 0.06 eV on average (5% of the binding), and three were lower by 0.2 to 0.9 eV. 126 reactions' tops moved by 0.15 eV (13% of their mean distance from the gas's level): 12 were lower by 0.2 to 1.3 eV, and 14 higher by 0.2 to 1.0. So the fastest rate at 250 °C moved over a hundredfold on 17 of 75 faces. Both searches share their potentials and their rules for sites, and can miss the same path. These are calculated steps on ideal slabs, and no forecast of whether or where a film grows, even where the methods agree. A rule that we built on such steps called 22 of 50 published cases of selective deposition rightly (44%), where always saying “no selectivity” gets 25."], "members": [{"member": "amorphous Al₂O₃ with 7.2 OH per nm²", "r²SCAN+rVV10": -0.55, "rev-vdW-DF2": -0.3, "optB88-vdW": -0.66, "HSE06-D3(BJ)": -0.49, "ωB97M-V": -0.63}, {"member": "amorphous Si₃N₄ with 4.3 NH₂ and 4.3 NH per nm²", "r²SCAN+rVV10": -0.58, "rev-vdW-DF2": -0.47, "optB88-vdW": -0.78, "HSE06-D3(BJ)": -0.63, "ωB97M-V": -0.66}, {"member": "bare Mo(110)", "r²SCAN+rVV10": -0.4, "rev-vdW-DF2": -0.31, "optB88-vdW": -0.5}, {"member": "bare W(110)", "r²SCAN+rVV10": -0.34, "rev-vdW-DF2": -0.27, "optB88-vdW": -0.45}]}, {"quantity": "the energy of the fastest reaction's top on the full layer, from the reactants, in eV"}, {"quantity": "the whole precursor's adsorption energy on the layer with one molecule missing, in eV", "methods_and_checks": ["Plane-wave PAW DFT on slabs in the DFT code. Learned potentials proposed the structures, r²SCAN+rVV10 converged them, and any other method is a single point on those. Energies have no zero-point terms. Each member has the fastest of its searched reactions, by transition-state theory at 250 °C and 10 Pa, so the sort can change along the series. A product can fall back until its by-product leaves, or until a further step uses it up, which is assumed to take a second. An H atom that splits off an arriving molecule on a metal is assumed not to return. The layer is one packing in a small periodic cell, on an ideal slab, and a missing molecule repeats in every cell. A real layer has a range of gaps, and boundaries and dirt, and can spread aside to make room. A co-reactant can also change it, as by hydrolysing a silane's remaining ligands. So these numbers don't say whether a real film grows. No barrier in a layer has been checked against a measurement. Forty cases on layers were searched again, from another seed and with twice the effort. In r²SCAN+rVV10, 76 bound states moved by 0.06 eV on average (5% of the binding), and three were lower by 0.2 to 0.9 eV. 126 reactions' tops moved by 0.15 eV (13% of their mean distance from the gas's level): 12 were lower by 0.2 to 1.3 eV, and 14 higher by 0.2 to 1.0. So the fastest rate at 250 °C moved over a hundredfold on 17 of 75 faces. Both searches share their potentials and their rules for sites, and can miss the same path. These are calculated steps on ideal slabs, and no forecast of whether or where a film grows, even where the methods agree. A rule that we built on such steps called 22 of 50 published cases of selective deposition rightly (44%), where always saying “no selectivity” gets 25."], "members": [{"member": "amorphous Al₂O₃ with 7.2 OH per nm²", "r²SCAN+rVV10": -0.67, "rev-vdW-DF2": -0.53, "optB88-vdW": -0.86, "HSE06-D3(BJ)": -0.7, "ωB97M-V": -0.74}, {"member": "amorphous Si₃N₄ with 4.3 NH₂ and 4.3 NH per nm²", "r²SCAN+rVV10": -0.59, "rev-vdW-DF2": -0.47, "optB88-vdW": -0.77, "HSE06-D3(BJ)": -0.7, "ωB97M-V": -0.67}, {"member": "bare Mo(110)", "note": "It binds more strongly beyond a barrier to its entry.", "r²SCAN+rVV10": -0.53, "rev-vdW-DF2": -0.4, "optB88-vdW": -0.66}, {"member": "bare W(110)", "note": "It binds more strongly beyond a barrier to its entry.", "r²SCAN+rVV10": -0.4, "rev-vdW-DF2": -0.35, "optB88-vdW": -0.59}]}, {"quantity": "the energy of the fastest reaction's top on the layer with one molecule missing, from the reactants, in eV"}]}